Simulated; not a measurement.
{"material": "amorphous Ge₁₉Si₉Ga₆Se₄₆.₉Te₁₉.₁", "family": "chalcogenide glasses", "design": {"Ge": 19, "As": 0, "Sb": 0, "Si": 9, "Ga": 6, "chalcogens": {"Se": 71, "Te": 29}}, "nominal_atomic_percent": {"Ge": 19, "Si": 9, "Ga": 6, "Se": 46.86, "Te": 19.14}, "method": "One small cell of this glass, which a learned potential quenched from the melt. r²SCAN-D3 in the DFT code relaxed the atoms without spin, in a cell whose volume the potential had set, and HSE06 was run on the result. A gap lies between a cell's highest filled and lowest empty levels at Γ. The gap without tail states leaves about four orbitals per hundred atoms out of each band. The formation energy is from the elements' crystals, with no correction. The quench is many orders of magnitude faster than any real melt's, and the glass has no hydrogen or pores, so a deposited film may be denser or lighter. This composition may crystallise or unmix when it is really melted. In tests r²SCAN-D3 lowered the potential's resting cells by 20 to 75 meV/atom, so the potential's structures are approximate.", "check_against_measurements": "None of these values has been checked against measurements.", "atoms_in_the_cell": {"Ga": 4, "Ge": 15, "Se": 37, "Si": 7, "Te": 15}, "shows_crystalline_order": false, "formation_energy_ev_per_atom": -0.219, "r2scan_gap_ev": 0.586, "r2scan_gap_without_tail_states_ev": 1.4, "hse06_gap_ev": 0.969, "hse06_gap_without_tail_states_ev": 1.879, "relaxation": {"converged": true, "steps": 9, "energy_change_ev": -1.273, "largest_force_left_ev_per_angstrom": 0.05}, "structure_from_the_learned_potential": {"cubic_cell_side_angstrom": 13.516, "positions_angstrom": {"Ga": [[2.724, 3.194, 8.295], [6.15, 9.379, 4.663], [9.093, 11.244, 4.625], [2.639, 7.156, 8.091]], "Ge": [[11.424, 1.704, 2.469], [10.874, 5.947, 11.948], [9.245, 7.049, 4.905], [13.492, 5.357, 8.856], [4.62, 5.101, 10.478], [9.65, 5.597, 8.124], [1.279, 3.504, 10.269], [0.826, 9.844, 1.181], [12.345, 8.518, 0.773], [7.0, 7.409, 12.193], [10.425, 2.688, 10.113], [0.408, 9.939, 7.298], [5.629, 10.013, 0.894], [9.887, 3.339, 4.872], [5.965, 5.798, 7.125]], "Se": [[10.854, 6.897, 9.725], [2.512, 1.305, 6.836], [4.089, 10.777, 12.796], [5.039, 3.392, 8.869], [8.305, 9.181, 3.626], [7.679, 13.133, 4.19], [4.842, 7.158, 9.15], [8.544, 3.766, 9.096], [2.555, 9.105, 6.739], [5.948, 7.727, 0.978], [7.552, 11.375, 0.764], [12.291, 8.574, 6.206], [6.91, 0.299, 7.808], [11.586, 11.289, 3.699], [9.517, 11.121, 6.988], [8.094, 7.263, 7.255], [11.272, 3.604, 12.125], [10.334, 0.095, 1.054], [5.308, 0.691, 1.621], [12.002, 12.281, 10.114], [12.945, 6.806, 12.787], [6.294, 5.037, 12.103], [1.327, 9.561, 3.516], [0.838, 1.385, 11.424], [5.737, 10.406, 6.772], [11.774, 7.463, 2.848], [1.116, 7.284, 9.892], [0.266, 12.129, 0.718], [1.871, 5.133, 6.962], [0.243, 12.152, 6.421], [10.217, 3.782, 2.536], [4.141, 0.078, 10.455], [9.635, 0.554, 10.844], [2.692, 4.681, 11.809], [4.772, 10.82, 3.054], [11.075, 4.994, 6.231], [10.683, 10.103, 0.116]], "Si": [[6.359, 13.341, 9.989], [12.654, 9.185, 4.04], [13.453, 0.441, 9.592], [7.435, 11.556, 7.718], [1.512, 13.179, 8.021], [6.435, 12.41, 2.456], [11.626, 11.76, 1.374]], "Te": [[3.629, 3.693, 3.72], [3.235, 11.643, 9.079], [7.239, 10.989, 10.164], [7.175, 5.58, 3.621], [0.335, 2.122, 1.617], [3.858, 0.958, 3.733], [12.206, 2.187, 8.245], [7.298, 3.382, 5.309], [7.389, 1.323, 11.723], [13.413, 10.08, 9.868], [4.903, 7.031, 4.815], [9.091, 6.553, 0.164], [2.541, 8.793, 13.051], [11.179, 1.099, 4.981], [0.89, 3.901, 3.602]]}}, "structure_relaxed_by_dft": {"cubic_cell_side_angstrom": 13.516, "positions_angstrom": {"Ga": [[2.772, 3.001, 8.358], [6.172, 9.348, 4.664], [9.19, 11.126, 4.624], [2.525, 7.043, 8.237]], "Ge": [[11.617, 1.905, 2.497], [10.681, 6.192, 11.839], [9.171, 7.025, 4.829], [13.391, 5.152, 9.084], [4.787, 4.898, 10.463], [9.618, 5.612, 8.096], [1.383, 3.395, 10.311], [0.756, 9.855, 1.242], [12.171, 8.689, 0.77], [6.854, 7.561, 12.045], [10.527, 2.693, 10.0], [0.35, 9.831, 7.397], [5.459, 9.969, 0.916], [10.06, 3.455, 4.941], [5.8, 5.53, 7.101]], "Se": [[10.368, 7.215, 9.687], [2.34, 1.277, 6.744], [3.926, 10.857, 12.878], [5.163, 3.279, 8.747], [8.292, 9.112, 3.601], [7.865, 13.051, 4.094], [4.818, 6.957, 9.094], [8.625, 3.674, 8.954], [2.521, 9.021, 6.888], [5.702, 7.668, 0.86], [7.366, 11.386, 0.709], [12.194, 8.587, 6.151], [6.774, 0.189, 7.652], [11.568, 11.36, 3.698], [9.607, 11.134, 6.961], [7.992, 7.095, 7.121], [11.392, 3.925, 11.862], [10.573, 0.346, 0.967], [5.148, 0.629, 1.784], [12.047, 12.156, 10.012], [12.763, 6.976, 12.811], [6.594, 5.113, 11.916], [1.287, 9.399, 3.532], [0.773, 1.334, 11.499], [5.874, 10.09, 6.861], [11.551, 7.62, 2.81], [1.087, 7.193, 10.082], [0.435, 12.208, 1.022], [1.703, 5.005, 7.197], [0.392, 11.994, 6.448], [10.346, 3.961, 2.616], [4.169, 0.106, 10.518], [9.704, 0.632, 10.827], [2.953, 4.417, 11.846], [4.802, 10.791, 3.164], [11.21, 5.034, 6.364], [10.704, 10.398, 0.05]], "Si": [[6.351, 13.383, 9.889], [12.604, 9.207, 4.035], [13.509, 0.307, 9.622], [7.486, 11.503, 7.66], [1.6, 13.087, 8.062], [6.418, 12.445, 2.482], [11.729, 11.957, 1.359]], "Te": [[3.682, 3.477, 3.96], [3.315, 11.604, 9.179], [7.331, 11.066, 10.138], [7.069, 5.563, 3.429], [0.372, 2.644, 1.495], [3.93, 0.775, 4.152], [12.339, 2.13, 8.228], [7.434, 3.365, 5.226], [7.401, 1.425, 11.566], [13.296, 9.776, 9.92], [4.917, 6.992, 4.574], [8.985, 6.969, 0.06], [2.29, 8.944, 12.918], [11.409, 1.24, 5.014], [1.005, 4.065, 3.774]]}}, "run_times": ["a learned potential's quench at 0.5 K/ps in LAMMPS, 4 melts to a run, 4 runs (399 to 401 atoms): 4,964 to 5,329 s each on 4 vCPUs (Intel Xeon).", "a learned potential's quench of 6 small cells in LAMMPS (78 atoms): 187 s on 4 vCPUs (Intel Xeon).", "r²SCAN-D3 relaxation, 6 runs (77 to 80 atoms): 87 to 570 s each on 16 vCPUs (AMD EPYC, Intel Xeon).", "r²SCAN-D3 single point, 6 runs (77 to 80 atoms): 9 to 16 s each on 16 vCPUs (AMD EPYC, Intel Xeon).", "HSE06 single point, 6 runs (77 to 80 atoms): 29 to 43 s each on 16 vCPUs (AMD EPYC)."]}